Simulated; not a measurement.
{"property": "local vibrational modes of a defect", "host": "silicon", "formula": "Si", "defect": "In on a site of Si paired with an interstitial Li", "symbol": "In_Si–Li_i", "charge": "0", "space_group_of_the_host": "Fd-3m", "series": ["Local modes of an interstitial Li paired with another defect, in silicon", "Local modes of In_Si–Li_i in silicon, by charge", "Local modes of In_Si–Li_i(0) across hosts"], "method": "Every value is calculated by DFT, and not measured, in the plane-wave PAW program VASP 6.6.1, and is in the meta-GGA r²SCAN unless it's under another method's name. The cell has 216 sites, on the lattice of r²SCAN in our DFT code, with one mean-value k-point, a cutoff of 500 eV and the PAW files In_d, Li_sv_GW and Si. Each run began with a rough one in PBEsol. The form and spin that it starts from were the lowest at this charge in HSE06, in a search of many sites, shapes and spins in our DFT code, on an earlier build, in which this charge is stable for some Fermi levels. That leaves out states whose carrier spreads into the host's bands. Such a search misses a lower form in about 4% of cases. r²SCAN relaxed that start, and moved the light atom (Li#1) by ±0.02 Å along three axes. The other force constants began as the perfect supercell's in r²SCAN, with guessed springs for new bonds. Those that a local mode needs were then calculated, by further moves along it, until at least 95% of it lay along calculated moves. That analysis is by our own code. To compare methods, r²SCAN, the screened hybrid HSE06 and the GGAs PBEsol and RPBE were each set to relax the defect in a cell of 64 sites with one k-point, and to move one light atom there along its stiffest axis. All keep that one lattice. Each method's own would change its values. There is no dispersion term, spin–orbit coupling, temperature or zero-point expansion of the lattice.", "lab_check": "For modes of heavier atoms, r²SCAN passed a check against 45 measured lines in semiconductors, with none in an oxide. It found no mode for one. Its harmonic values of the rest were 2.0% off on average and 9% at worst, and its changes between defects in one host were 8% off, with the right sign in 269 of the 270 that were over 3%. HSE06 was about 2% off, and PBEsol and RPBE 3 to 4% too low. Over both H and heavier atoms, 45 isotope shifts were 4.6% off. Most of the measured lines were read in abstracts, reviews and tables, and no mode in a gap of the host's bands was among them.", "known_error": "In four defects in silicon, a 2×2×2 k-mesh changed the local modes in this cell by at most 1.3%. But it changed the two of H beside Pt by 6% and 25%, and H beside Ag didn't converge on it, so a defect with a deep level and a soft bond can be much further off. Harder PAW files at 950 eV changed 115 defects' modes by 0.5% on average and 7% at most. Moving every atom changed three defects' by at most 0.2%. A mode near a band's edge can count as local in one cell and not in another, and one can be missed if it's weakly localised, above all in a gap, or if it lies mostly on a displaced neighbour. Under 1,000 cm⁻¹ HSE06's values, which come from its forces, are now and then rough. ", "definitions": "A local mode here lies outside the perfect crystal's phonon bands (over 1% above their top, or in a gap and 2.5% clear of them), and has at least 30% of its kinetic energy on the light atoms and their neighbours. The defect's other atoms may have modes of their own, which are given apart, and only where they were calculated and lie over 2% above the bands. The point group is that of the atoms within about 3 Å of the defect, to 0.05 Å. Modes that it makes degenerate are given as one, at their mean, since the cell's shape and its k-points can split them, and can lower the point group too. Wavenumbers are harmonic unless they're called anharmonic, and are for each element's commonest isotope. Whether a mode shows in infrared absorption or Raman scattering isn't calculated. A light atom's force constants and own wavenumbers are with every other atom held, along its three principal axes, and aren't lines of a spectrum. Its quartiles are those of the wavenumbers among which its kinetic energy along that axis is shared once all atoms move. Inside the host's bands these are rough, since they rest mostly on the perfect crystal's force constants, and are no sharp lines. A small v is a vacancy.", "structure_in_r²SCAN": {"shape": "One Li lies between the sites, with 9 Si at 2.49 to 2.77 Å and 1 In at 2.50 Å. One In lies on a 4-fold site of Si, with 4 Si at 2.46 to 2.57 Å and 1 Li at 2.50 Å. Those two atoms are 2.50 Å apart.", "point_group": "C3v", "atoms_Å": {"Li#1": "0.000 0.000 0.000", "Si#2": "-1.384 1.460 -1.461", "Si#3": "1.460 -1.384 -1.461", "Si#4": "1.461 1.461 1.383", "In#5": "-1.446 -1.446 1.446", "Si#6": "0.028 2.769 -0.030", "Si#7": "2.769 0.029 -0.030", "Si#8": "0.029 0.029 -2.770", "Si#9": "-2.770 0.110 -0.111", "Si#10": "0.110 -2.770 -0.111", "Si#11": "0.111 0.111 2.769"}, "largest_force_left_eV/Å": 0.01}, "electrons_in_r²SCAN": {"net_spin_μB": 0, "least_gap_within_one_spin_at_the_k_point_eV": 1.05, "energies_of_other_net_spins_above_it_unrelaxed_with_64_sites_and_one_k_point_eV": {"2 μB": 1.15}}, "top_of_the_host's_phonon_bands_in_r²SCAN": "519 cm⁻¹, from the force constants of a perfect cell of 216 sites.", "local_modes": "In r²SCAN none was found about Li#1, whose motion is shared among the host's own modes, or only weakly localised.", "light_atoms_in_r²SCAN": [{"atom": "Li#1", "neighbours_Å": {"Si#3": 2.486, "Si#2": 2.486, "Si#4": 2.487, "In#5": 2.504, "Si#7": 2.769, "Si#6": 2.769, "Si#8": 2.77, "Si#11": 2.774, "Si#10": 2.774, "Si#9": 2.774}, "principal_axes": [{"axis": "-0.58 -0.59 0.56", "force_constant_eV/Å²": 4.52, "own_wavenumber_cm⁻¹": 418, "quartiles_cm⁻¹": [400, 430, 440]}, {"axis": "-0.70 0.71 0.02", "force_constant_eV/Å²": 3.55, "own_wavenumber_cm⁻¹": 371, "quartiles_cm⁻¹": [320, 360, 390]}, {"axis": "0.41 0.38 0.83", "force_constant_eV/Å²": 3.5, "own_wavenumber_cm⁻¹": 368, "quartiles_cm⁻¹": [320, 360, 390]}]}], "own_wavenumber_of_Li#1_along_its_stiffest_axis": {"by_method_with_64_sites_and_one_k_point_cm⁻¹": {"r²SCAN": 419, "HSE06": 412, "PBEsol": 404, "RPBE": 410}, "methods'_range_as_%_of_their_mean": 3.6}, "bonds_by_method_with_64_sites_and_one_k_point_Å": {"mean from Li#1 to Si#3, Si#2 and Si#4": {"r²SCAN": 2.48, "HSE06": 2.479, "PBEsol": 2.482, "RPBE": 2.485}}, "host_crystal": {"primitive_cell_Å": ["0.0000 2.7221 -2.7221", "-2.7221 -2.7221 0.0000", "0.0000 2.7221 2.7221"], "supercell_matrices": {"216 sites": [[-3, -6, -3], [-3, 0, 3], [-3, 0, -3]], "64 sites": [[-2, -4, -2], [-2, 0, 2], [-2, 0, -2]]}}, "run_times": ["r²SCAN relaxation, force constants and local modes, in VASP, in the main cell (217 atoms): 6,754 s on 32 vCPUs (Intel Xeon).", "r²SCAN relaxation and displacements, in VASP, in the small cell (65 atoms): 288 s on 16 vCPUs (AMD EPYC).", "HSE06 relaxation and displacements, in VASP, in the small cell (65 atoms): 781 s on 16 vCPUs (Intel Xeon).", "PBEsol relaxation and displacements, in VASP, in the small cell (65 atoms): 67 s on 16 vCPUs (Intel Xeon).", "RPBE relaxation and displacements, in VASP, in the small cell (65 atoms): 153 s on 16 vCPUs (AMD EPYC).", "r²SCAN single point at another spin, in VASP, in the small cell (65 atoms): 92 s on 16 vCPUs (AMD EPYC)."]}